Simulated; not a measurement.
{"material": "F-43m BeTe(110) on I-42m Ag₂ZnSnS₄(001)", "family": "junctions of semiconductors and insulators", "design": {"substrate": "Ag2ZnSnS4", "film": "BeTe", "fit": 1}, "method": "One abrupt interface between two stoichiometric slabs in vacuum, at 0 K, with the film strained to the substrate. Indices are on the axes of each space group's standard setting. Each crystal was relaxed beforehand in r²SCAN+rVV10 in VASP. The learned potential PET-MAD ranked its faces and endings, and with D3 chose the arrangement, and but for magnetic metals and some other magnets set the film's thinning and inner displacements and each slab's far face, which DFT holds as they are. r²SCAN+rVV10 in our DFT code (PAW, 480 eV, dipole correction) relaxed up to 6 Å on each side of the interface, and the same atoms of each slab alone, for up to three pairs of endings. The values are those of the pair with the highest work of separation less the cost of its two cuts, which is the potential's less what the bare slabs gain in DFT. Band edges are those of the unstrained bulk crystals in HSE06, plus any spin–orbit shift from r²SCAN in VASP, lined up by the atoms' potentials in each slab's middle, and followed to the interface along any field there.", "check_against_measurements": {"summary": "The valence offsets were compared with published measurements on 103 pairs, whatever face was measured, and the conduction offsets on 40, many of them derived from measured gaps. They were 0.91 and 0.93 eV off (root mean square). Half of the valence offsets were within 0.38 eV, but 19 missed by over 1 eV, and the worst by 3.9 eV. Sorted afterwards, those with a face that is said to be made neutral by a partly filled plane, or with a warning of a field, did no better than predicting no change, and those with a gap of over 6 eV were about 1.2 eV off. The work and the dipole are unchecked. About a fifth of the library was added after this comparison: most of its magnets, ordered alloys and semimetals, every crystal of over 24 atoms, and those with Pr, Nd or a noble gas.", "properties": {"valence offset": {"bar": "missed, with a mean error in a change of 0.92 eV, against a bar of 0.35 and 1.76 for predicting no change", "least_change_taken_as_resolved": "0.95 eV"}, "conduction offset": {"bar": "missed, with a mean error in a change of 0.70 eV, against a bar of 0.35 and 1.42 for predicting no change", "least_change_taken_as_resolved": "0.95 eV"}}}, "warnings": ["Nothing tests how far the two crystals would react in time, or whether this interface could be grown. Other faces, endings or oxygen contents can give very different values."], "caution": "Some of these results are doubtful; see the notes after them.", "substrate": {"formula": "Ag2ZnSnS4", "space_group": "I-42m", "lattice_lengths_A": [5.451, 5.451, 12.152], "face": "(001)", "cells_in_the_ending": 1, "outer_planes_before_relaxing": "Ag, S₂ at 1.6 Å (the cut goes through a plane of Ag₂, and leaves it partly filled, with Ag)", "on_the_relaxed_bare_face": "each element's outermost atom lies at a depth of 0.0 Å for Ag, 0.4 Å for S, 1.8 Å for Zn and 1.9 Å for Sn", "hse06_gap_eV": 1.32, "r2scan_rvv10_gap_without_spin_orbit_coupling_eV": 0.64, "spin_orbit_coupling_included": true, "bare_ionisation_energy_eV": 5.62, "bare_electron_affinity_eV": 4.3}, "film": {"formula": "BeTe", "space_group": "F-43m", "lattice_lengths_A": [5.645, 5.645, 5.645], "face": "(110)", "cells_in_the_ending": 1, "outer_planes_before_relaxing": "BeTe, BeTe at 2.0 Å", "on_the_relaxed_bare_face": "each element's outermost atom lies at a depth of 0.0 Å for Te and 0.7 Å for Be", "note": "The lattice lengths are the unstrained crystal's, and the bare levels the strained film's.", "hse06_gap_eV": 2.38, "r2scan_rvv10_gap_without_spin_orbit_coupling_eV": 2.3, "spin_orbit_coupling_included": true, "bare_ionisation_energy_eV": 5.36, "bare_electron_affinity_eV": 2.98}, "fit": "4 cells of BeTe(110) on 3 of Ag₂ZnSnS₄(001), with [1-10] along [110], in 89.1 Å² and 176 atoms; the film is strained by +2.4% and −3.4% in the plane and −0.2% along its normal", "values": {"valence_offset_eV": -0.56, "conduction_offset_eV": 0.5, "work_of_separation_J_per_m2": 0.33, "shortest_distance_across_A": 2.81, "interface_dipole_eV": -0.82, "alignment": "straddling (type I), with the lower conduction edge in Ag₂ZnSnS₄ and the higher valence edge in Ag₂ZnSnS₄"}, "standard_errors": {}, "definitions": {"valence_offset_eV": "The film's valence edge less the substrate's.", "conduction_offset_eV": "The film's conduction edge less the substrate's.", "work_of_separation_J_per_m2": "The energy to part the interface into two relaxed slabs, with the film still strained.", "shortest_distance_across_A": "The shortest distance between an atom of the substrate and one of the film.", "interface_dipole_eV": "How far joining raises the film's levels against the substrate's, from where a common vacuum level puts them."}, "search": ["the learned potential PET-MAD, with D3's dispersion, relaxed 32 placings, and has a work of separation of 0.37 J/m² for this one", "Ag₂ZnSnS₄ ends, before relaxing and in one cell of its face, in Ag, S₂ at 1.6 Å (the cut goes through a plane of Ag₂, and leaves it partly filled, with Ag)", "BeTe ends, before relaxing and in one cell of its face, in BeTe, BeTe at 2.0 Å"], "other_endings": [], "bonding": "shortest distance across 2.81 Å (Te–Ag, the film's atom first); contacts within 1.17 times their covalent radii and 0.7 Å of both atoms' shortest: Te–Ag 3.4 per nm² at 2.81–3.03 Å", "structure": {"cell_A": [[5.451, 5.451, 0.0], [-10.901, 5.451, 0.0], [0.0, 0.0, 56.0]], "symbols": "Ag S S Zn Sn S S Ag Ag S S Zn Sn S S Ag Ag S S Zn Sn S S Ag Ag S S Zn Sn S S Ag Ag S S Zn Sn S S Ag Ag S S Zn Sn S S Ag Ag S S Zn Sn S S Ag Ag S S Zn Sn S S Ag Ag S S Zn Sn S S Ag Ag S S Zn Sn S S Ag Ag S S Zn Sn S S Ag Ag S S Zn Sn S S Ag Be Te Be Te Be Te Be Te Be Te Be Te Be Te Be Te Be Te Be Te Be Te Be Te Be Te Be Te Be Te Be Te Be Te Be Te Be Te Be Te Be Te Be Te Be Te Be Te Be Te Be Te Be Te Be Te Be Te Be Te Be Te Be Te Be Te Be Te Be Te Be Te Be Te Be Te Be Te Be Te", "substrate_atoms": 96, "positions_from_the_learned_potential_A": [[-2.73, 5.46, 6.51], [-4.32, 7.08, 6.92], [-6.59, 3.84, 6.91], [-2.73, 8.18, 8.31], [-5.45, 5.45, 8.36], [-1.43, 6.85, 9.75], [-4.03, 9.52, 9.75], [-5.45, 8.18, 11.4], [-2.73, 5.45, 11.4], [-6.78, 4.12, 13.03], [-4.12, 6.78, 13.03], [-5.45, 5.45, 14.43], [-2.73, 8.18, 14.43], [-4.12, 9.57, 15.83], [-1.33, 6.78, 15.83], [-2.73, 5.45, 17.47], [-5.45, 8.18, 17.47], [-4.05, 6.85, 19.11], [-6.85, 4.05, 19.11], [-2.73, 8.18, 20.51], [-5.45, 5.45, 20.51], [-1.4, 6.85, 21.91], [-4.05, 9.5, 21.91], [-5.45, 8.18, 23.55], [-2.73, 5.45, 23.55], [-6.77, 4.11, 25.16], [-4.17, 6.79, 25.15], [-5.46, 5.44, 26.58], [-2.74, 8.16, 26.55], [-3.9, 9.74, 28.0], [-1.55, 6.59, 27.93], [-5.5, 2.8, 28.74], [-8.19, 5.46, 6.51], [1.13, 1.62, 6.92], [-6.59, 9.29, 6.91], [2.72, 2.73, 8.31], [-0.0, 0.0, 8.36], [-6.88, 6.85, 9.75], [1.42, 4.07, 9.75], [0.0, 2.73, 11.4], [-8.18, 5.45, 11.4], [-6.78, 9.57, 13.03], [1.33, 1.33, 13.03], [0.0, 0.0, 14.43], [2.73, 2.73, 14.43], [1.33, 4.12, 15.83], [-6.78, 6.78, 15.83], [-8.18, 5.45, 17.47], [0.0, 2.73, 17.47], [1.4, 1.4, 19.11], [4.05, 4.05, 19.11], [2.73, 2.73, 20.51], [0.0, 0.0, 20.51], [-6.85, 6.85, 21.91], [1.4, 4.05, 21.91], [0.0, 2.73, 23.55], [-8.18, 5.45, 23.55], [-6.77, 9.56, 25.22], [1.29, 1.32, 25.2], [5.43, 5.45, 26.66], [2.69, 2.72, 26.6], [1.45, 4.23, 28.03], [-6.97, 6.59, 27.99], [-5.54, 8.26, 28.91], [2.72, 5.46, 6.51], [1.13, 7.08, 6.92], [-1.14, 3.84, 6.91], [-2.73, 2.73, 8.31], [-0.0, 5.45, 8.36], [-1.43, 1.4, 9.75], [-4.03, 4.07, 9.75], [-5.45, 2.73, 11.4], [2.73, 5.45, 11.4], [-1.33, 4.12, 13.03], [1.33, 6.78, 13.03], [0.0, 5.45, 14.43], [-2.73, 2.73, 14.43], [-4.12, 4.12, 15.83], [-1.33, 1.33, 15.83], [2.73, 5.45, 17.47], [-5.45, 2.73, 17.47], [1.4, 6.85, 19.11], [-1.4, 4.05, 19.11], [-2.73, 2.73, 20.51], [0.0, 5.45, 20.51], [-1.4, 1.4, 21.91], [-4.05, 4.05, 21.91], [-5.45, 2.73, 23.55], [2.73, 5.45, 23.55], [-1.29, 4.12, 25.16], [1.33, 6.79, 25.2], [0.01, 5.43, 26.61], [-2.68, 2.73, 26.58], [-3.89, 4.34, 27.92], [-1.5, 1.19, 28.05], [0.31, 2.38, 29.19], [-6.53, 3.8, 48.84], [-5.99, 5.98, 49.49], [-6.91, 6.9, 47.42], [0.23, 7.94, 47.35], [-6.24, 3.51, 45.36], [-5.91, 5.91, 45.38], [-6.91, 6.91, 43.4], [0.22, 7.94, 43.4], [-6.23, 3.5, 41.41], [-5.91, 5.9, 41.4], [-6.91, 6.91, 39.41], [0.22, 7.94, 39.41], [-6.23, 3.5, 37.42], [-5.91, 5.9, 37.42], [-6.91, 6.91, 35.45], [0.22, 7.96, 35.44], [-6.26, 3.53, 33.45], [-5.9, 5.91, 33.44], [-7.15, 7.19, 31.89], [0.21, 7.95, 31.5], [3.01, 5.16, 48.84], [-1.9, 1.89, 49.49], [-2.82, 2.81, 47.42], [-6.59, 9.3, 47.35], [3.3, 4.87, 45.36], [-1.83, 1.82, 45.38], [-2.83, 2.82, 43.4], [-6.59, 9.31, 43.4], [3.31, 4.86, 41.41], [-1.82, 1.81, 41.4], [-2.83, 2.82, 39.41], [-6.59, 9.31, 39.41], [3.31, 4.86, 37.42], [-1.82, 1.81, 37.42], [-2.83, 2.83, 35.46], [-6.59, 9.3, 35.43], [3.3, 4.87, 33.45], [-1.79, 1.79, 33.48], [-3.04, 3.1, 31.98], [-6.7, 9.42, 31.31], [-3.8, 6.52, 48.84], [-3.26, 8.7, 49.49], [-4.18, 9.63, 47.42], [-2.5, 5.22, 47.35], [-3.52, 6.23, 45.36], [-3.19, 8.63, 45.38], [-4.19, 9.63, 43.4], [-2.5, 5.22, 43.4], [-3.51, 6.23, 41.41], [-3.18, 8.63, 41.4], [-4.19, 9.63, 39.41], [-2.5, 5.22, 39.41], [-3.51, 6.23, 37.42], [-3.18, 8.63, 37.42], [-4.19, 9.63, 35.45], [-2.51, 5.23, 35.42], [-3.48, 6.2, 33.38], [-3.19, 8.61, 33.44], [-4.48, 9.86, 31.89], [-2.57, 5.28, 31.3], [0.28, 2.44, 48.84], [0.83, 4.62, 49.49], [-0.1, 5.54, 47.42], [-9.31, 6.58, 47.35], [0.57, 2.15, 45.36], [0.9, 4.54, 45.38], [-0.1, 5.54, 43.4], [-9.31, 6.58, 43.4], [0.58, 2.14, 41.41], [0.91, 4.54, 41.4], [-0.1, 5.54, 39.41], [-9.31, 6.58, 39.41], [0.58, 2.14, 37.42], [0.91, 4.54, 37.42], [-0.11, 5.55, 35.46], [-9.3, 6.57, 35.44], [0.6, 2.11, 33.44], [0.92, 4.5, 33.48], [-0.39, 5.75, 31.98], [-9.36, 6.62, 31.36]], "relaxed_positions_A": [[-2.73, 5.46, 6.51], [-4.32, 7.08, 6.92], [-6.59, 3.84, 6.91], [-2.73, 8.18, 8.31], [-5.45, 5.45, 8.36], [-1.43, 6.85, 9.75], [-4.03, 9.52, 9.75], [-5.45, 8.18, 11.4], [-2.73, 5.45, 11.4], [-6.78, 4.12, 13.03], [-4.12, 6.78, 13.03], [-5.45, 5.45, 14.43], [-2.73, 8.18, 14.43], [-4.12, 9.57, 15.83], [-1.33, 6.78, 15.83], [-2.73, 5.45, 17.47], [-5.45, 8.18, 17.47], [-4.05, 6.85, 19.11], [-6.85, 4.05, 19.11], [-2.73, 8.18, 20.51], [-5.45, 5.45, 20.51], [-1.4, 6.85, 21.91], [-4.05, 9.5, 21.91], [-5.45, 8.18, 23.55], [-2.73, 5.45, 23.55], [-6.76, 4.12, 25.18], [-4.17, 6.79, 25.17], [-5.46, 5.45, 26.6], [-2.73, 8.17, 26.55], [-3.86, 9.76, 28.05], [-1.56, 6.58, 27.95], [-5.49, 2.79, 28.65], [-8.19, 5.46, 6.51], [1.13, 1.62, 6.92], [-6.59, 9.29, 6.91], [2.72, 2.73, 8.31], [-0.0, 0.0, 8.36], [-6.88, 6.85, 9.75], [1.42, 4.07, 9.75], [0.0, 2.73, 11.4], [-8.18, 5.45, 11.4], [-6.78, 9.57, 13.03], [1.33, 1.33, 13.03], [0.0, 0.0, 14.43], [2.73, 2.73, 14.43], [1.33, 4.12, 15.83], [-6.78, 6.78, 15.83], [-8.18, 5.45, 17.47], [0.0, 2.73, 17.47], [1.4, 1.4, 19.11], [4.05, 4.05, 19.11], [2.73, 2.73, 20.51], [0.0, 0.0, 20.51], [-6.85, 6.85, 21.91], [1.4, 4.05, 21.91], [0.0, 2.73, 23.55], [-8.18, 5.45, 23.55], [-6.77, 9.56, 25.24], [1.29, 1.31, 25.22], [5.43, 5.46, 26.68], [2.69, 2.72, 26.61], [1.47, 4.24, 28.05], [-7.0, 6.57, 28.03], [-5.52, 8.25, 28.74], [2.72, 5.46, 6.51], [1.13, 7.08, 6.92], [-1.14, 3.84, 6.91], [-2.73, 2.73, 8.31], [-0.0, 5.45, 8.36], [-1.43, 1.4, 9.75], [-4.03, 4.07, 9.75], [-5.45, 2.73, 11.4], [2.73, 5.45, 11.4], [-1.33, 4.12, 13.03], [1.33, 6.78, 13.03], [0.0, 5.45, 14.43], [-2.73, 2.73, 14.43], [-4.12, 4.12, 15.83], [-1.33, 1.33, 15.83], [2.73, 5.45, 17.47], [-5.45, 2.73, 17.47], [1.4, 6.85, 19.11], [-1.4, 4.05, 19.11], [-2.73, 2.73, 20.51], [0.0, 5.45, 20.51], [-1.4, 1.4, 21.91], [-4.05, 4.05, 21.91], [-5.45, 2.73, 23.55], [2.73, 5.45, 23.55], [-1.29, 4.12, 25.17], [1.33, 6.79, 25.21], [0.02, 5.43, 26.62], [-2.69, 2.73, 26.58], [-3.87, 4.35, 27.95], [-1.53, 1.19, 28.07], [0.29, 2.39, 29.12], [-6.53, 3.79, 48.85], [-5.98, 5.98, 49.5], [-6.91, 6.9, 47.44], [0.23, 7.94, 47.36], [-6.24, 3.5, 45.38], [-5.91, 5.9, 45.4], [-6.91, 6.9, 43.41], [0.23, 7.94, 43.41], [-6.23, 3.5, 41.42], [-5.9, 5.9, 41.42], [-6.91, 6.9, 39.43], [0.23, 7.94, 39.42], [-6.23, 3.5, 37.43], [-5.9, 5.9, 37.43], [-6.91, 6.91, 35.44], [0.22, 7.95, 35.44], [-6.25, 3.52, 33.44], [-5.9, 5.91, 33.43], [-7.15, 7.19, 31.85], [0.19, 7.97, 31.46], [3.01, 5.16, 48.85], [-1.9, 1.89, 49.5], [-2.82, 2.81, 47.44], [-6.58, 9.3, 47.36], [3.3, 4.87, 45.38], [-1.82, 1.82, 45.4], [-2.82, 2.82, 43.41], [-6.59, 9.3, 43.41], [3.31, 4.86, 41.42], [-1.82, 1.81, 41.42], [-2.82, 2.82, 39.43], [-6.59, 9.3, 39.42], [3.31, 4.86, 37.43], [-1.82, 1.81, 37.43], [-2.83, 2.82, 35.46], [-6.59, 9.31, 35.43], [3.31, 4.85, 33.41], [-1.79, 1.79, 33.48], [-3.04, 3.1, 31.95], [-6.7, 9.42, 31.29], [-3.8, 6.52, 48.85], [-3.26, 8.7, 49.5], [-4.18, 9.62, 47.44], [-2.5, 5.21, 47.36], [-3.51, 6.23, 45.38], [-3.19, 8.63, 45.4], [-4.19, 9.63, 43.41], [-2.5, 5.22, 43.41], [-3.51, 6.22, 41.42], [-3.18, 8.62, 41.42], [-4.19, 9.63, 39.43], [-2.5, 5.22, 39.42], [-3.51, 6.22, 37.43], [-3.18, 8.62, 37.43], [-4.19, 9.62, 35.45], [-2.51, 5.23, 35.43], [-3.48, 6.2, 33.38], [-3.19, 8.61, 33.44], [-4.47, 9.86, 31.86], [-2.57, 5.29, 31.29], [0.29, 2.43, 48.85], [0.83, 4.61, 49.5], [-0.09, 5.54, 47.44], [-9.31, 6.58, 47.36], [0.58, 2.14, 45.38], [0.9, 4.54, 45.4], [-0.1, 5.54, 43.41], [-9.31, 6.58, 43.41], [0.58, 2.13, 41.42], [0.91, 4.53, 41.42], [-0.1, 5.54, 39.43], [-9.31, 6.58, 39.42], [0.58, 2.13, 37.43], [0.91, 4.53, 37.43], [-0.11, 5.54, 35.46], [-9.31, 6.57, 35.44], [0.6, 2.11, 33.42], [0.92, 4.5, 33.48], [-0.38, 5.76, 31.96], [-9.38, 6.64, 31.34]], "largest_force_eV_per_A": 0.076}, "notes_on_the_results": {"known_limit": "Our DFT code often warns that a k-mesh, which is shifted off Γ, lacks the crystal's symmetry. For 107 bulk crystals with that warning, the HSE06 gaps were within 0.1 eV of VASP's. Its effect on the slabs is untested. ", "warnings": ["Ag₂ZnSnS₄'s bare levels, and so the dipole, are those of its partly filled plane, and may be far from a real surface's. So may the line-up, where the crystals hardly bond."]}, "run_times": ["structure search with the learned potential PET-MAD and D3 (176 atoms): 368 s on 16 vCPUs (AMD EPYC).", "r²SCAN+rVV10 potentials and edges of a bulk crystal in our DFT code, 2 runs (2 to 8 atoms): 4 to 5 s each on 16 vCPUs (AMD EPYC).", "HSE06 band edges of a bulk crystal in our DFT code, 2 runs (2 to 8 atoms): 6 to 12 s each on 16 vCPUs (AMD EPYC, Intel Xeon).", "r²SCAN+rVV10 relaxation of a slab in our DFT code, 3 runs (80 to 176 atoms): 31 to 199 s each on 16 vCPUs (AMD EPYC, Intel Xeon).", "r²SCAN+rVV10 single point of a slab in our DFT code, 3 runs (80 to 176 atoms): 147 to 321 s each on 16 vCPUs (Intel Xeon)."]}